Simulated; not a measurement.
{"formula": "Ba2RuOF6", "space_group": "Cc", "property": "Bader charges", "method": {"name": "r²SCAN, with Bader's analysis of the density", "program": "our DFT code", "known_error": "In our tests on over 100 crystals, our DFT code's and VASP's mean charges of an element differed by 0.01 e in the median, and by about 0.3 e at most, in perchlorates, where our DFT code's match a calculation with all the electrons."}, "notes": ["Sites are numbered by element in the order of the structure's list, and are given only where an element's atoms differ by 0.05 e or more.", "A Bader charge is not an oxidation state: in a salt it's usually smaller, and in an alloy it also counts how the atoms share the space.", "Our own script averages the atoms' charges, and gives any maximum of the density on a bond between two like atoms of a non-metal or metalloid to those atoms."], "caution": "The crystal's structure or ground state is in some doubt; see the notes after the results.", "values": {"mean_charges_e": {"Ba": 1.74, "Ru": 2.0, "O": -0.89, "F": -0.77}, "charges_of_unlike_sites_e": {"F1": -0.85, "F2": -0.72, "F3": -0.74, "F4": -0.74, "F5": -0.85, "F6": -0.71}, "mean_basin_volumes_Å3": {"Ba": 23.2, "Ru": 10.7, "O": 12.2, "F": 14.3}}, "structure": {"cell": {"a": 11.495, "b": 9.312, "c": 7.135, "beta": 125.66}, "sites": [["Ba", "4a", 0, 0.1204, 0], ["Ba", "4a", 0.2012, 0.3312, 0.6565], ["Ru", "4a", 0.3725, 0.0027, 0.5367], ["O", "4a", 0.3669, 0.0388, 0.7821], ["F", "4a", -0.0027, 0.1537, 0.3674], ["F", "4a", 0.0634, 0.4072, 0.1817], ["F", "4a", 0.1783, 0.09, 0.8711], ["F", "4a", 0.2769, 0.1924, 0.3923], ["F", "4a", 0.3175, 0.4612, 0.0513], ["F", "4a", 0.4708, 0.1799, 0.1883]], "relaxed_in": "r²SCAN", "starting_structure": "a guess, made by putting other elements into another crystal's structure, and relaxing or resizing it with learned potentials"}, "ground_state": {"method": "r²SCAN", "program": "our DFT code", "energy_above_hull_meV_per_atom": 6, "magnetic_order": "none"}, "notes_on_the_results": {"notes": ["The remaining notes are on the crystal's structure and ground state.", "In r²SCAN, a gap as narrow as this crystal's is often half the real one, or less."]}, "run_times": {"this_property": ["Our DFT code, r²SCAN single point with Bader charges (20 atoms, 120 k-points): 20 s on 16 vCPUs (AMD EPYC)."]}}